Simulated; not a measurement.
{"formula": "KNbTeO6", "space_group": "Ima2", "property": "effective masses", "method": {"name": "r²SCAN without spin–orbit coupling or phonons, as the bare bands' conductivity masses, averaged over each edge's carriers at 300 K", "program": "The DFT code and BoltzTraP2 26.3.1", "known_error": "In our tests against HSE06 with spin–orbit coupling, r²SCAN's mean masses were 8% off for the electrons of 12 semiconductors and 13% off for the holes of nine, which were mostly too light."}, "notes": ["A carrier's mass is the harmonic mean over directions.", "The distance to the next band is the least at one k-point, among the states within 0.1 eV of the edge.", "Coordinates of k are in the reciprocal axes of the conventional cell.", "The remaining notes are on the crystal's structure and ground state.", "In a wide-gap oxide of Ti, V, Nb, Ta, Mo or W, the gap in r²SCAN is typically 0 to 15% below the measured edge of absorption, by our tests."], "values": {"electron_mass_mₑ": 1.2, "electron_masses_by_direction_mₑ": {"along b": 0.78, "along a": 1.4, "along c": 2.3}, "electron_density_of_states_mass_mₑ": 1.3, "effective_density_of_conduction_states_at_300_K_per_cm3": 3.7e+19, "conduction_bottom_at": "Γ", "distance_to_the_next_conduction_band_eV": 1.31, "hole_mass_mₑ": 2.8, "hole_masses_by_direction_mₑ": {"along c": 1.5, "along b": 4.2, "along a": 6.0}, "hole_density_of_states_mass_mₑ": 4.8, "effective_density_of_valence_states_at_300_K_per_cm3": 2.7e+20, "valence_top_at": "near k = (0, 0, 0.66)", "distance_to_the_next_valence_band_eV": 0.0}, "structure": {"cell": {"a": 7.216, "b": 10.184, "c": 7.45}, "sites": [["K", "4b", 0.25, 0.1333, 0], ["Nb", "4b", 0.25, 0.7398, 0.1963], ["Te", "4a", 0, 0, 0.4216], ["O", "4b", 0.25, 0.0728, 0.4171], ["O", "4b", 0.25, 0.6805, 0.4263], ["O", "8c", 0.0544, 0.6231, 0.105], ["O", "8c", 0.0559, 0.6233, 0.7381]], "relaxed_in": "r²SCAN", "starting_structure": "a guess, made by putting other elements into another crystal's structure, and relaxing or resizing it with learned potentials"}, "ground_state": {"method": "r²SCAN", "program": "dft", "energy_above_hull_meV_per_atom": 0, "magnetic_order": "none"}, "run_times": {"this_property": ["r²SCAN single point with band energies, 5 runs (18 atoms, 45 k-points): from 11 s (bands at 38 k-points) to 57 s (bands at 320 k-points) on 16 vCPUs, summing to 2.8 min.", "r²SCAN single point with band energies, 2 runs (18 atoms, 45 k-points): 18 s (bands at 1 k-point) and 36 s (bands at 5 k-points) on 4 vCPUs (Intel Xeon).", "BoltzTraP2, band interpolation and Boltzmann transport (18 atoms, 6 bands, 504 irreducible k-points): 17 s on 4 vCPUs (AMD EPYC).", "Together these used 49 vCPU-minutes."]}}